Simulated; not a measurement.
{"material": "Fm-3m Rh(110) on P3₁21 Te(10-10)", "family": "metals on semiconductors and insulators", "design": {"substrate": "Te", "film": "Rh", "fit": 1}, "method": "One abrupt interface between two stoichiometric slabs in vacuum, at 0 K, with the film strained to the substrate. Indices are on the axes of each space group's standard setting. Each crystal was relaxed beforehand in r²SCAN+rVV10 in VASP. The learned potential PET-MAD ranked its faces and endings, and with D3 chose the arrangement, and but for magnetic metals and some other magnets set the film's thinning and inner displacements and each slab's far face, which DFT holds as they are. r²SCAN+rVV10 in our DFT code (PAW, 480 eV, dipole correction) relaxed up to 6 Å on each side of the interface, and the same atoms of each slab alone, for up to three pairs of endings. The values are those of the pair with the highest work of separation less the cost of its two cuts, which is the potential's less what the bare slabs gain in DFT. Band edges are those of the unstrained bulk crystals in HSE06, plus any spin–orbit shift from r²SCAN in VASP, lined up by the atoms' potentials in each slab's middle, and followed to the interface along any field there.", "check_against_measurements": {"summary": "The barriers were compared with published measurements on 249 pairs, whatever face was measured and with a pair's two barriers related by its measured gap, and were 0.45 eV off for electrons and 0.53 for holes (root mean square), with the largest misses on wide gaps. Their differences between two substrates under one metal beat predicting none, though for electrons only narrowly without the gaps of over 5 eV, but those between two metals on one substrate didn't: they were 0.44 eV off against 0.38, though 70% of those measured at 0.2 eV or more had the right sign. The works were compared with those of 62 pairs, mostly from liquid drops on ceramics or glass and then raised by 28% (the median by which the solid metals' calculated surface energies exceed their liquids' measured surface tensions), and were 0.76 J/m² too high on average, most of all on nitrides, SiC and diamond, and their differences were worse than predicting none (1.04 against 0.54 J/m²). The dipole is unchecked. Where two metals' barriers were calculated to differ by 0.65 eV or more, the measured difference was typically a third of that, so a ranking of metals is the calculation's, and may not hold in real contacts. The 25 electron barriers that were calculated at 0.6 eV or less, with 1.5 eV or more for holes, were 0.5 eV too low on average. About a fifth of the library was added after this comparison: most of its magnets, ordered alloys and semimetals, every crystal of over 24 atoms, and those with Pr, Nd or a noble gas. Eleven electron barriers with those metals, seven of them Cr's, were then 0.77 eV off, or 0.43 without Cr on BN, which was 2.2 eV too low. Three more were stopped unfinished.", "properties": {"electron barrier": {"bar": "missed, with an error in a change of substrate of 0.63 eV, against a bar of 0.40 and 1.31 for predicting no change", "least_change_taken_as_resolved": "0.65 eV"}, "hole barrier": {"bar": "missed, with an error in a change of substrate of 0.80 eV, against a bar of 0.40 and 1.71 for predicting no change", "least_change_taken_as_resolved": "0.8 eV"}}, "failed": {"a barrier's change between two metals on one substrate": "an error of 0.44 eV, against a bar of 0.40 and 0.38 for predicting no change", "work of separation": "an error in a change of 1.04 J/m², against a bar of 0.45 and 0.54 for predicting no change"}}, "known_limit": "Against measurements of liquid metals on crystals with a gap, this method's works of separation did worse than predicting no change. They are those of ideal, clean faces, and can be many times the measured ones, above all on diamond, SiC and nitrides.", "warnings": ["Nothing tests how far the two crystals would react in time, or whether this interface could be grown. Other faces, endings or oxygen contents can give very different values."], "caution": "Some of these results are doubtful; see the notes after them.", "substrate": {"formula": "Te", "space_group": "P3_121", "lattice_lengths_A": [4.467, 4.467, 5.95], "face": "(10-10)", "cells_in_the_ending": 1, "outer_planes_before_relaxing": "Te, Te at 1.0 Å, Te at 2.1 Å", "hse06_gap_eV": 0.41, "r2scan_rvv10_gap_without_spin_orbit_coupling_eV": 0.34, "spin_orbit_coupling_included": true, "bare_ionisation_energy_eV": 4.7, "bare_electron_affinity_eV": 4.29}, "film": {"formula": "Rh", "space_group": "Fm-3m", "lattice_lengths_A": [3.795, 3.795, 3.795], "face": "(110)", "cells_in_the_ending": 1, "outer_planes_before_relaxing": "Rh, Rh at 1.3 Å, Rh at 2.7 Å", "note": "The lattice lengths are the unstrained crystal's, and the bare levels the strained film's.", "bare_work_function_eV": 4.57}, "fit": "8 cells of Rh(110) on 3 of Te(10-10), with [001] along [1-21-3], in 79.7 Å² and 126 atoms; the film is strained by +1.9% and −4.0% in the plane and +1.2% along its normal", "values": {"electron_barrier_eV": 0.19, "hole_barrier_eV": 0.22, "work_of_separation_J_per_m2": 2.9, "shortest_distance_across_A": 2.5, "interface_dipole_eV": 0.09}, "standard_errors": {}, "definitions": {"electron_barrier_eV": "The substrate's conduction edge less the Fermi level.", "hole_barrier_eV": "The Fermi level less the substrate's valence edge.", "work_of_separation_J_per_m2": "The energy to part the interface into two relaxed slabs, with the film still strained.", "shortest_distance_across_A": "The shortest distance between an atom of the substrate and one of the film.", "interface_dipole_eV": "How far joining raises the film's levels against the substrate's, from where a common vacuum level puts them."}, "search": ["the learned potential PET-MAD, with D3's dispersion, relaxed 32 placings, and has a work of separation of 2.85 J/m² for this one", "Te ends, before relaxing and in one cell of its face, in Te, Te at 1.0 Å, Te at 2.1 Å"], "other_endings": [], "bonding": "shortest distance across 2.50 Å (Rh–Te, the film's atom first); contacts within 1.17 times their covalent radii and 0.7 Å of both atoms' shortest: Rh–Te 30.1 per nm² at 2.50–3.08 Å", "structure": {"cell_A": [[4.467, 5.95, 0.0], [-8.933, 5.95, 0.0], [0.0, 0.0, 48.0]], "symbols": "Te Te Te Te Te Te Te Te Te Te Te Te Te Te Te Te Te Te Te Te Te Te Te Te Te Te Te Te Te Te Te Te Te Te Te Te Te Te Te Te Te Te Te Te Te Te Te Te Te Te Te Te Te Te Rh Rh Rh Rh Rh Rh Rh Rh Rh Rh Rh Rh Rh Rh Rh Rh Rh Rh Rh Rh Rh Rh Rh Rh Rh Rh Rh Rh Rh Rh Rh Rh Rh Rh Rh Rh Rh Rh Rh Rh Rh Rh Rh Rh Rh Rh Rh Rh Rh Rh Rh Rh Rh Rh Rh Rh Rh Rh Rh Rh Rh Rh Rh Rh Rh Rh Rh Rh Rh Rh Rh Rh", "substrate_atoms": 54, "positions_from_the_learned_potential_A": [[-1.72, 5.84, 6.99], [-3.4, 7.85, 7.91], [-1.65, 9.83, 9.02], [-3.89, 5.94, 10.91], [-1.18, 7.93, 11.93], [-3.87, 9.92, 12.95], [-1.64, 5.95, 14.77], [-3.42, 7.93, 15.8], [-1.64, 9.92, 16.82], [-3.87, 5.95, 18.64], [-1.18, 7.93, 19.66], [-3.87, 9.92, 20.69], [-1.64, 5.95, 22.51], [-3.42, 7.93, 23.53], [-1.54, 9.91, 24.49], [-4.81, 6.78, 26.23], [-3.46, 8.56, 28.04], [3.86, 5.49, 28.93], [-6.18, 5.84, 6.99], [1.07, 1.9, 7.91], [2.82, 3.88, 9.02], [-8.36, 5.94, 10.91], [-5.65, 7.93, 11.93], [0.59, 3.97, 12.95], [-6.11, 5.95, 14.77], [1.05, 1.98, 15.8], [2.83, 3.97, 16.82], [-8.34, 5.95, 18.64], [-5.65, 7.93, 19.66], [0.59, 3.97, 20.69], [-6.11, 5.95, 22.51], [1.05, 1.98, 23.53], [3.19, 4.42, 24.79], [0.2, 0.71, 25.9], [0.29, 3.51, 28.69], [-2.57, 5.36, 28.68], [2.75, 5.84, 6.99], [1.07, 7.85, 7.91], [-1.65, 3.88, 9.02], [0.57, 5.94, 10.91], [-1.18, 1.98, 11.93], [-3.87, 3.97, 12.95], [2.83, 5.95, 14.77], [1.05, 7.93, 15.8], [-1.64, 3.97, 16.82], [0.59, 5.95, 18.64], [-1.18, 1.98, 19.66], [-3.87, 3.97, 20.69], [2.83, 5.95, 22.51], [1.05, 7.93, 23.53], [-1.27, 4.47, 24.82], [0.16, 6.76, 25.89], [0.35, 7.98, 29.08], [-6.05, 5.18, 28.16], [-2.39, 7.51, 41.01], [-2.39, 9.74, 39.78], [-4.62, 9.0, 38.41], [-2.4, 9.74, 37.03], [-2.39, 7.51, 35.72], [-2.39, 9.73, 34.36], [-2.4, 7.52, 32.94], [-2.41, 9.75, 31.63], [-2.44, 7.49, 30.15], [-4.62, 4.53, 41.01], [-4.62, 6.76, 39.78], [-6.86, 6.02, 38.41], [-4.63, 6.76, 37.03], [-4.63, 4.53, 35.72], [-4.61, 6.75, 34.34], [-4.65, 4.51, 32.93], [-4.64, 6.77, 31.61], [-4.57, 4.51, 30.14], [-4.62, 8.99, 41.01], [-4.62, 11.23, 39.78], [2.08, 4.53, 38.41], [-4.63, 11.23, 37.03], [-4.63, 9.0, 35.72], [-4.61, 11.22, 34.38], [-4.62, 8.99, 32.98], [-4.63, 11.24, 31.72], [-4.65, 9.06, 30.24], [-6.86, 6.02, 41.01], [-6.86, 8.25, 39.78], [-0.16, 1.56, 38.41], [-6.86, 8.25, 37.03], [-6.86, 6.02, 35.72], [-6.85, 8.25, 34.36], [-6.84, 6.02, 33.01], [-6.82, 8.26, 31.69], [-6.88, 6.06, 30.35], [2.08, 4.53, 41.01], [2.08, 6.76, 39.78], [-0.16, 6.02, 38.41], [2.07, 6.76, 37.03], [2.07, 4.53, 35.72], [2.07, 6.77, 34.36], [2.09, 4.56, 33.02], [2.07, 6.8, 31.63], [1.99, 4.51, 30.34], [-0.16, 1.56, 41.01], [-0.16, 3.79, 39.78], [-2.39, 3.05, 38.41], [-0.16, 3.79, 37.03], [-0.16, 1.56, 35.72], [-0.17, 3.8, 34.39], [-0.18, 1.55, 33.04], [-0.12, 3.78, 31.82], [-0.08, 1.59, 30.36], [-0.16, 6.02, 41.01], [-0.16, 8.25, 39.78], [-2.39, 7.51, 38.41], [-0.16, 8.25, 37.03], [-0.16, 6.02, 35.72], [-0.17, 8.26, 34.37], [-0.15, 6.04, 32.99], [-0.2, 8.21, 31.62], [-0.36, 5.73, 30.09], [-2.39, 3.04, 41.01], [-2.39, 5.28, 39.78], [-4.62, 4.53, 38.41], [-2.4, 5.28, 37.03], [-2.39, 3.05, 35.72], [-2.4, 5.28, 34.37], [-2.43, 3.04, 32.98], [-2.42, 5.28, 31.74], [-2.09, 3.23, 30.1]], "relaxed_positions_A": [[-1.72, 5.84, 6.99], [-3.4, 7.85, 7.91], [-1.65, 9.83, 9.02], [-3.89, 5.94, 10.91], [-1.18, 7.93, 11.93], [-3.87, 9.92, 12.95], [-1.64, 5.95, 14.77], [-3.42, 7.93, 15.8], [-1.64, 9.92, 16.82], [-3.87, 5.95, 18.64], [-1.18, 7.93, 19.66], [-3.87, 9.92, 20.69], [-1.64, 5.95, 22.51], [-3.42, 7.93, 23.53], [-1.56, 9.93, 24.45], [-4.7, 6.68, 26.2], [-3.49, 8.55, 28.0], [3.91, 5.5, 28.93], [-6.18, 5.84, 6.99], [1.07, 1.9, 7.91], [2.82, 3.88, 9.02], [-8.36, 5.94, 10.91], [-5.65, 7.93, 11.93], [0.59, 3.97, 12.95], [-6.11, 5.95, 14.77], [1.05, 1.98, 15.8], [2.83, 3.97, 16.82], [-8.34, 5.95, 18.64], [-5.65, 7.93, 19.66], [0.59, 3.97, 20.69], [-6.11, 5.95, 22.51], [1.05, 1.98, 23.53], [3.13, 4.35, 24.7], [0.26, 0.7, 25.85], [0.3, 3.55, 28.73], [-2.54, 5.33, 28.79], [2.75, 5.84, 6.99], [1.07, 7.85, 7.91], [-1.65, 3.88, 9.02], [0.57, 5.94, 10.91], [-1.18, 1.98, 11.93], [-3.87, 3.97, 12.95], [2.83, 5.95, 14.77], [1.05, 7.93, 15.8], [-1.64, 3.97, 16.82], [0.59, 5.95, 18.64], [-1.18, 1.98, 19.66], [-3.87, 3.97, 20.69], [2.83, 5.95, 22.51], [1.05, 7.93, 23.53], [-1.34, 4.37, 24.73], [0.27, 6.66, 25.81], [0.19, 8.05, 29.01], [-6.05, 5.19, 28.13], [-2.38, 7.52, 41.0], [-2.38, 9.75, 39.77], [-4.62, 9.01, 38.4], [-2.39, 9.75, 37.02], [-2.39, 7.52, 35.71], [-2.38, 9.74, 34.35], [-2.38, 7.53, 32.93], [-2.39, 9.75, 31.65], [-2.4, 7.55, 30.13], [-4.62, 4.54, 41.0], [-4.62, 6.78, 39.77], [-6.85, 6.03, 38.4], [-4.62, 6.78, 37.02], [-4.62, 4.54, 35.71], [-4.61, 6.77, 34.33], [-4.63, 4.53, 32.95], [-4.64, 6.79, 31.62], [-4.62, 4.55, 30.17], [-4.62, 9.01, 41.0], [-4.62, 11.24, 39.77], [2.08, 4.55, 38.4], [-4.62, 11.24, 37.02], [-4.62, 9.01, 35.71], [-4.61, 11.23, 34.36], [-4.61, 9.0, 32.98], [-4.64, 11.25, 31.72], [-4.6, 9.06, 30.25], [-6.85, 6.03, 41.0], [-6.85, 8.26, 39.77], [-0.15, 1.57, 38.4], [-6.85, 8.26, 37.02], [-6.85, 6.03, 35.71], [-6.85, 8.26, 34.36], [-6.84, 6.04, 32.99], [-6.82, 8.27, 31.67], [-6.89, 6.04, 30.33], [2.08, 4.54, 41.0], [2.08, 6.78, 39.77], [-0.15, 6.03, 38.4], [2.08, 6.78, 37.02], [2.08, 4.54, 35.71], [2.07, 6.78, 34.35], [2.1, 4.55, 33.02], [2.07, 6.78, 31.64], [2.05, 4.52, 30.33], [-0.15, 1.57, 41.0], [-0.15, 3.8, 39.77], [-2.38, 3.06, 38.4], [-0.16, 3.8, 37.02], [-0.15, 1.57, 35.71], [-0.17, 3.81, 34.37], [-0.16, 1.56, 33.03], [-0.11, 3.78, 31.77], [-0.1, 1.61, 30.36], [-0.15, 6.03, 41.0], [-0.15, 8.26, 39.77], [-2.38, 7.52, 38.4], [-0.16, 8.26, 37.02], [-0.15, 6.03, 35.71], [-0.16, 8.27, 34.37], [-0.15, 6.05, 32.99], [-0.15, 8.23, 31.64], [-0.29, 5.79, 30.12], [-2.38, 3.06, 41.0], [-2.38, 5.29, 39.77], [-4.62, 4.55, 38.4], [-2.39, 5.29, 37.02], [-2.39, 3.06, 35.71], [-2.39, 5.3, 34.36], [-2.4, 3.05, 32.99], [-2.4, 5.29, 31.71], [-2.22, 3.15, 30.18]], "largest_force_eV_per_A": 0.032}, "notes_on_the_results": {"warnings": ["The joined cell has rearranged, moving an atom of Te in Te by 3.6 Å, and another search could end elsewhere.", "The crystals have begun to react or mix, and the values include that. These atoms have lost at least half of their shortest bonds to their own crystal, and are bonded to the other: 1 Te of Te (from Te to Rh)."]}, "run_times": ["structure search with the learned potential PET-MAD and D3 (126 atoms): 239 s on 16 vCPUs (Intel Xeon).", "r²SCAN+rVV10 potentials and edges of a bulk crystal in our DFT code (3 atoms): 4 s on 16 vCPUs (AMD EPYC).", "HSE06 band edges of a bulk crystal in our DFT code (3 atoms): 7 s on 16 vCPUs (AMD EPYC).", "r²SCAN+rVV10 relaxation of a slab in our DFT code, 3 runs (54 to 126 atoms): 53 to 269 s each on 16 vCPUs (AMD EPYC, Intel Xeon).", "r²SCAN+rVV10 single point of a slab in our DFT code, 3 runs (54 to 126 atoms): 31 to 271 s each on 16 vCPUs (AMD EPYC)."]}